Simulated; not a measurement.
{"material": "amorphous Si₄₁Al₃₄Sc₂₅ oxide", "family": "silicate, aluminate and oxynitride glasses", "design": {"Al": 34, "Mg": 0, "Sr": 0, "La": 0, "Y": 0, "Sc": 25, "Ta": 0, "Ti": 0, "nitrogen": 0}, "nominal_atomic_percent": {"Si": 15.16, "Al": 12.57, "Sc": 9.24, "O": 63.03}, "method": "One small cell of this glass, which a learned potential quenched from the melt. r²SCAN in the DFT code relaxed the atoms without spin, in a cell whose volume the potential had set, and HSE06 was run on the result. A gap lies between a cell's highest filled and lowest empty levels at Γ, so tail and defect states count. The formation energy is from the elements' crystals and O₂ and N₂ molecules, with no correction. The quench is many orders of magnitude faster than any real melt's, and the glass has no hydrogen or pores, so a deposited film may be denser or lighter. This composition may crystallise or unmix when it is really melted.", "check_against_measurements": "None of these values has been checked against measurements.", "atoms_in_the_cell": {"Al": 10, "O": 51, "Sc": 8, "Si": 12}, "shows_crystalline_order": false, "formation_energy_ev_per_atom": -3.178, "r2scan_gap_ev": 4.338, "hse06_gap_ev": 5.737, "relaxation": {"converged": true, "steps": 8, "energy_change_ev": -0.119, "largest_force_left_ev_per_angstrom": 0.06}, "structure_from_the_learned_potential": {"cubic_cell_side_angstrom": 10.174, "positions_angstrom": {"Al": [[6.945, 0.536, 4.118], [1.564, 9.162, 8.59], [0.373, 10.143, 0.905], [9.176, 0.45, 5.405], [7.121, 5.496, 9.803], [6.179, 7.61, 7.313], [10.161, 7.881, 6.253], [2.148, 3.418, 1.721], [7.311, 8.068, 4.116], [5.593, 9.698, 9.48]], "O": [[1.378, 6.737, 2.61], [6.803, 7.457, 5.671], [8.413, 4.276, 9.517], [3.007, 4.784, 2.26], [4.85, 8.08, 9.431], [5.863, 9.19, 3.807], [1.077, 3.789, 0.309], [9.433, 9.445, 6.699], [2.72, 4.615, 6.965], [1.938, 0.676, 0.991], [7.191, 1.169, 2.584], [1.456, 7.952, 7.258], [7.731, 1.483, 5.461], [7.298, 4.631, 5.324], [7.232, 9.993, 0.128], [6.661, 6.205, 8.264], [0.192, 9.091, 2.234], [3.477, 0.132, 3.091], [9.324, 6.377, 6.135], [3.754, 2.172, 6.567], [4.699, 4.146, 5.352], [5.025, 1.041, 8.591], [3.786, 7.163, 1.525], [5.336, 1.231, 4.678], [0.833, 8.075, 4.707], [9.292, 1.249, 1.035], [9.911, 4.195, 4.724], [4.629, 6.745, 6.755], [3.291, 5.905, 9.333], [4.685, 0.286, 0.731], [9.098, 3.954, 7.122], [3.772, 9.297, 5.504], [6.506, 3.398, 7.749], [5.58, 4.609, 10.007], [8.955, 7.166, 3.204], [0.715, 2.951, 2.66], [8.32, 9.512, 4.299], [0.252, 1.503, 4.887], [2.195, 3.252, 4.71], [8.554, 1.762, 8.382], [3.621, 2.405, 1.597], [7.697, 6.607, 0.813], [6.647, 6.559, 3.241], [3.637, 6.588, 4.13], [2.271, 8.272, 9.879], [2.394, 0.468, 8.128], [0.041, 9.566, 9.425], [3.402, 2.96, 8.963], [6.648, 9.141, 7.994], [7.062, 2.427, 0.46], [8.451, 4.625, 2.301]], "Sc": [[2.002, 4.466, 8.874], [9.362, 3.374, 1.088], [8.453, 9.993, 8.473], [2.942, 7.606, 5.824], [5.136, 2.66, 0.097], [5.593, 5.951, 4.903], [4.893, 5.129, 8.138], [6.245, 2.792, 5.817]], "Si": [[3.569, 1.539, 8.066], [7.949, 6.133, 2.317], [7.645, 1.068, 1.084], [3.558, 7.369, 10.098], [0.646, 2.93, 4.293], [0.333, 7.829, 3.169], [3.253, 3.56, 5.853], [8.869, 4.865, 5.784], [8.1, 3.283, 8.219], [3.413, 0.747, 1.588], [4.509, 10.031, 4.3], [2.966, 6.317, 2.645]]}}, "structure_relaxed_by_dft": {"cubic_cell_side_angstrom": 10.174, "positions_angstrom": {"Al": [[6.935, 0.524, 4.124], [1.557, 9.13, 8.619], [0.36, 10.139, 0.91], [9.188, 0.45, 5.397], [7.113, 5.492, 9.808], [6.117, 7.623, 7.34], [10.172, 7.895, 6.24], [2.162, 3.452, 1.763], [7.282, 8.071, 4.142], [5.609, 9.717, 9.464]], "O": [[1.437, 6.792, 2.548], [6.75, 7.436, 5.681], [8.41, 4.27, 9.519], [3.053, 4.805, 2.296], [4.828, 8.115, 9.36], [5.857, 9.208, 3.837], [1.1, 3.835, 0.341], [9.437, 9.454, 6.705], [2.577, 4.572, 6.975], [1.949, 0.614, 0.958], [7.205, 1.119, 2.579], [1.462, 7.96, 7.247], [7.736, 1.486, 5.449], [7.306, 4.633, 5.294], [7.252, 9.992, 0.103], [6.626, 6.196, 8.266], [0.163, 9.11, 2.257], [3.458, 0.094, 3.087], [9.302, 6.395, 6.149], [3.637, 2.134, 6.577], [4.679, 4.167, 5.518], [5.03, 1.073, 8.593], [3.857, 7.149, 1.488], [5.319, 1.264, 4.648], [0.85, 8.056, 4.693], [9.285, 1.27, 1.014], [9.926, 4.22, 4.737], [4.599, 6.726, 6.746], [3.36, 5.892, 9.301], [4.697, 0.318, 0.728], [9.08, 3.958, 7.111], [3.779, 9.325, 5.531], [6.531, 3.393, 7.703], [5.596, 4.571, 9.967], [9.001, 7.119, 3.187], [0.711, 2.958, 2.668], [8.306, 9.491, 4.323], [0.255, 1.528, 4.904], [2.222, 3.275, 4.668], [8.579, 1.764, 8.375], [3.595, 2.387, 1.624], [7.688, 6.623, 0.803], [6.668, 6.577, 3.24], [3.657, 6.644, 4.113], [2.239, 8.186, 9.889], [2.428, 0.415, 8.196], [0.028, 9.538, 9.435], [3.401, 2.955, 8.98], [6.656, 9.157, 7.972], [7.038, 2.425, 0.466], [8.429, 4.613, 2.264]], "Sc": [[2.036, 4.488, 8.902], [9.38, 3.385, 1.083], [8.462, 10.002, 8.475], [2.944, 7.631, 5.816], [5.114, 2.626, 0.13], [5.583, 5.95, 4.9], [4.93, 5.055, 8.102], [6.289, 2.816, 5.785]], "Si": [[3.555, 1.523, 8.085], [7.964, 6.139, 2.306], [7.639, 1.062, 1.075], [3.582, 7.366, 10.073], [0.656, 2.951, 4.301], [0.352, 7.825, 3.147], [3.201, 3.548, 5.893], [8.874, 4.88, 5.789], [8.107, 3.279, 8.222], [3.404, 0.732, 1.592], [4.498, 10.05, 4.303], [3.007, 6.354, 2.623]]}}, "run_times": ["a learned potential's quench at 7 K/ps in LAMMPS, 4 melts to a run, 4 runs (403 atoms): 3,158 to 3,346 s each on 4 vCPUs (Intel Xeon).", "a learned potential's quench of 6 small cells in LAMMPS (81 atoms): 206 s on 4 vCPUs (AMD EPYC).", "r²SCAN relaxation, 6 runs (79 to 81 atoms): 28 to 59 s each on 16 vCPUs (AMD EPYC, Intel Xeon).", "r²SCAN single point, 6 runs (79 to 81 atoms): 5 to 16 s each on 16 vCPUs (AMD EPYC, Intel Xeon).", "HSE06 single point, 6 runs (79 to 81 atoms): 12 to 39 s each on 16 vCPUs (AMD EPYC, Intel Xeon)."]}